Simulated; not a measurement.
{"series": "Adsorption of RuCp2 on bare TiO₂ and SrTiO₃", "what_changes": "the form and face", "about": "These values are gathered from the members' own records, and the series may have further members that aren't given here. A pair of members is compared in the methods that have both. The methods disagree on it if two put it in opposite orders, each by more than any stated margin, and it's otherwise too close to tell if one is within that margin. Signs are counted likewise. A percentage is null where the mean size is within the margin. Agreement between methods doesn't show that they're right.", "quantities": [{"quantity": "adsorption energy, in eV", "methods_and_checks": ["Plane-wave PAW DFT, with one adsorbate in a periodic slab's cell. A learned potential proposed the poses, r²SCAN+rVV10 relaxed the best, and the other functionals took its lowest structure, which they relaxed again on metals and left as it was elsewhere, so another form may be lower in them. Each value is for the lowest structure found in which the adsorbate stays whole, counted from the clean slab and the free adsorbate, and is negative for binding. A member that reacted in every start, or in effect in its lowest structure, is missing. Reactions weren't searched for and no barrier was calculated, so a member with no remark on a lower product may be only metastable too. Members can also differ in their cell, as each one's coverage shows, and unlike surfaces in their slab's thickness and in how fully they're ended."], "members": [{"member": "bare rutile TiO₂(110)", "note": "0.9 per nm²; C partly bonded to the surface's Ti at 3.05 Å; its class is unchecked against measurements", "r²SCAN+rVV10": -0.88, "rev-vdW-DF2": -0.7, "RPBE-D3": -0.79, "HSE06-D3": -1.01, "ωB97M-V": -0.94}, {"member": "bare anatase TiO₂(101)", "note": "0.9 per nm²; C partly bonded to the surface's Ti at 2.86 Å; its class is unchecked against measurements", "r²SCAN+rVV10": -0.67, "rev-vdW-DF2": -0.53, "RPBE-D3": -0.63, "HSE06-D3": -0.79, "ωB97M-V": -0.7}, {"member": "bare anatase TiO₂(001)", "note": "0.8 per nm²; C bonded to the surface's Ti at 2.47 Å, with 1 Ti–O bond of the slab opened; counted from a metastable form of the clean slab; its class is unchecked against measurements", "r²SCAN+rVV10": -0.8, "rev-vdW-DF2": -0.63, "RPBE-D3": -0.77, "HSE06-D3": -1.02, "ωB97M-V": -0.82}, {"member": "bare tetragonal SrTiO₃(001), TiO₂-ended", "note": "0.8 per nm²; Ru partly bonded to the surface's Ti at 3.76 Å; its class is unchecked against measurements", "r²SCAN+rVV10": -0.92, "rev-vdW-DF2": -0.72, "RPBE-D3": -1.07, "HSE06-D3": -1.17, "ωB97M-V": -1.02}, {"member": "bare tetragonal SrTiO₃(001), SrO-ended", "note": "0.8 per nm²; Ru partly bonded to the surface's Sr at 3.90 Å; its class is unchecked against measurements", "r²SCAN+rVV10": -1.0, "rev-vdW-DF2": -0.86, "RPBE-D3": -1.21, "HSE06-D3": -1.35, "ωB97M-V": -1.03}], "agreement": {"margin": 0.05, "all methods": {"on_each_member's_sign": {"agree": 5, "disagree": 0}, "on_each_pair's_order": {"agree": 7, "disagree": 0, "too_close_to_tell": 3}}, "rev-vdW-DF2 against r²SCAN+rVV10": {"on_each_member's_sign": {"agree": 5, "disagree": 0}, "on_each_pair's_order": {"agree": 9, "disagree": 0, "too_close_to_tell": 1}, "mean_difference": 0.166, "mean_absolute_difference_as_percent_of_the_mean_size": 19.4, "mean_absolute_difference_in_changes_between_members_as_percent_of_their_mean_size": 20.5}, "RPBE-D3 against r²SCAN+rVV10": {"on_each_member's_sign": {"agree": 5, "disagree": 0}, "on_each_pair's_order": {"agree": 8, "disagree": 0, "too_close_to_tell": 2}, "mean_difference": -0.04, "mean_absolute_difference_as_percent_of_the_mean_size": 12.2, "mean_absolute_difference_in_changes_between_members_as_percent_of_their_mean_size": 101.3}, "HSE06-D3 against r²SCAN+rVV10": {"on_each_member's_sign": {"agree": 5, "disagree": 0}, "on_each_pair's_order": {"agree": 8, "disagree": 0, "too_close_to_tell": 2}, "mean_difference": -0.214, "mean_absolute_difference_as_percent_of_the_mean_size": 25.1, "mean_absolute_difference_in_changes_between_members_as_percent_of_their_mean_size": 74.4}, "ωB97M-V against r²SCAN+rVV10": {"on_each_member's_sign": {"agree": 5, "disagree": 0}, "on_each_pair's_order": {"agree": 8, "disagree": 0, "too_close_to_tell": 2}, "mean_difference": -0.048, "mean_absolute_difference_as_percent_of_the_mean_size": 5.6, "mean_absolute_difference_in_changes_between_members_as_percent_of_their_mean_size": 24.4}}}]}